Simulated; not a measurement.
{"material": "R-3m PdCoO₂(01-15) on R-3m GaGeTe(0001)", "family": "metals on semiconductors and insulators", "design": {"substrate": "GaGeTe", "film": "PdCoO2", "fit": 1}, "method": "One abrupt interface between two stoichiometric slabs in vacuum, at 0 K, with the film strained to the substrate. Indices are on the axes of each space group's standard setting. Each crystal was relaxed beforehand in r²SCAN+rVV10 in VASP. The learned potential PET-MAD ranked its faces and endings, and with D3 chose the arrangement, and but for magnetic metals and some other magnets set the film's thinning and inner displacements and each slab's far face, which DFT holds as they are. r²SCAN+rVV10 in our DFT code (PAW, 480 eV, dipole correction) relaxed up to 6 Å on each side of the interface, and the same atoms of each slab alone, for up to three pairs of endings. The values are those of the pair with the highest work of separation less the cost of its two cuts, which is the potential's less what the bare slabs gain in DFT. Band edges are those of the unstrained bulk crystals in HSE06, plus any spin–orbit shift from r²SCAN in VASP, lined up by the atoms' potentials in each slab's middle, and followed to the interface along any field there.", "check_against_measurements": {"summary": "The barriers were compared with published measurements on 249 pairs, whatever face was measured and with a pair's two barriers related by its measured gap, and were 0.45 eV off for electrons and 0.53 for holes (root mean square), with the largest misses on wide gaps. Their differences between two substrates under one metal beat predicting none, though for electrons only narrowly without the gaps of over 5 eV, but those between two metals on one substrate didn't: they were 0.44 eV off against 0.38, though 70% of those measured at 0.2 eV or more had the right sign. The works were compared with those of 62 pairs, mostly from liquid drops on ceramics or glass and then raised by 28% (the median by which the solid metals' calculated surface energies exceed their liquids' measured surface tensions), and were 0.76 J/m² too high on average, most of all on nitrides, SiC and diamond, and their differences were worse than predicting none (1.04 against 0.54 J/m²). The dipole is unchecked. Where two metals' barriers were calculated to differ by 0.65 eV or more, the measured difference was typically a third of that, so a ranking of metals is the calculation's, and may not hold in real contacts. The 25 electron barriers that were calculated at 0.6 eV or less, with 1.5 eV or more for holes, were 0.5 eV too low on average. About a fifth of the library was added after this comparison: most of its magnets, ordered alloys and semimetals, every crystal of over 24 atoms, and those with Pr, Nd or a noble gas. Eleven electron barriers with those metals, seven of them Cr's, were then 0.77 eV off, or 0.43 without Cr on BN, which was 2.2 eV too low. Three more were stopped unfinished.", "properties": {"electron barrier": {"bar": "missed, with an error in a change of substrate of 0.63 eV, against a bar of 0.40 and 1.31 for predicting no change", "least_change_taken_as_resolved": "0.65 eV"}, "hole barrier": {"bar": "missed, with an error in a change of substrate of 0.80 eV, against a bar of 0.40 and 1.71 for predicting no change", "least_change_taken_as_resolved": "0.8 eV"}}, "failed": {"a barrier's change between two metals on one substrate": "an error of 0.44 eV, against a bar of 0.40 and 0.38 for predicting no change", "work of separation": "an error in a change of 1.04 J/m², against a bar of 0.45 and 0.54 for predicting no change"}}, "known_limit": "Against measurements of liquid metals on crystals with a gap, this method's works of separation did worse than predicting no change. They are those of ideal, clean faces, and can be many times the measured ones, above all on diamond, SiC and nitrides. Our DFT code often warns that a k-mesh, which is shifted off Γ, lacks the crystal's symmetry. For 107 bulk crystals with that warning, the HSE06 gaps were within 0.1 eV of VASP's. Its effect on the slabs is untested.", "warnings": ["Spin–orbit coupling may close or invert GaGeTe's gap, which these edges don't allow for, so they may be out by a few tenths of an eV.", "Nothing tests how far the two crystals would react in time, or whether this interface could be grown. Other faces, endings or oxygen contents can give very different values."], "substrate": {"formula": "GaGeTe", "space_group": "R-3m", "lattice_lengths_A": [4.054, 4.054, 35.182], "face": "(0001)", "cells_in_the_ending": 1, "outer_planes_before_relaxing": "Te, Ga at 1.3 Å", "on_the_relaxed_bare_face": "each element's outermost atom lies at a depth of 0.0 Å for Te, 1.3 Å for Ga and 3.7 Å for Ge", "hse06_gap_eV": 0.8, "r2scan_rvv10_gap_without_spin_orbit_coupling_eV": 0.51, "spin_orbit_coupling_included": true, "bare_ionisation_energy_eV": 4.62, "bare_electron_affinity_eV": 3.82}, "film": {"formula": "PdCoO2", "space_group": "R-3m", "lattice_lengths_A": [2.817, 2.817, 17.74], "face": "(01-15)", "cells_in_the_ending": 1, "outer_planes_before_relaxing": "Pd, CoO₂ at 1.0 Å, Pd at 2.0 Å, CoO₂ at 3.0 Å", "on_the_relaxed_bare_face": "each element's outermost atom lies at a depth of 0.0 Å for Pd, 0.7 Å for O and 0.9 Å for Co", "note": "The lattice lengths are the unstrained crystal's, and the bare levels the strained film's.", "bare_work_function_eV": 4.17}, "fit": "3 cells of PdCoO₂(01-15) on 4 of GaGeTe(0001), with [3-411] along [1-210], in 56.9 Å² and 120 atoms; the film is strained by −2.2% and −4.1% in the plane and +3.2% along its normal", "values": {"electron_barrier_eV": 0.47, "hole_barrier_eV": 0.33, "work_of_separation_J_per_m2": 1.13, "shortest_distance_across_A": 2.53, "interface_dipole_eV": -0.12}, "standard_errors": {}, "definitions": {"electron_barrier_eV": "The substrate's conduction edge less the Fermi level.", "hole_barrier_eV": "The Fermi level less the substrate's valence edge.", "work_of_separation_J_per_m2": "The energy to part the interface into two relaxed slabs, with the film still strained.", "shortest_distance_across_A": "The shortest distance between an atom of the substrate and one of the film.", "interface_dipole_eV": "How far joining raises the film's levels against the substrate's, from where a common vacuum level puts them."}, "search": ["the learned potential PET-MAD, with D3's dispersion, relaxed 32 placings of 2 pairs of endings, and has a work of separation of 1.04 J/m² for this one", "GaGeTe ends, before relaxing and in one cell of its face, in Te, Ga at 1.3 Å", "PdCoO₂ ends, before relaxing and in one cell of its face, in Pd, CoO₂ at 1.0 Å, Pd at 2.0 Å, CoO₂ at 3.0 Å"], "other_endings": ["in the same DFT with PdCoO₂ ending in CoO₂, Pd at 1.1 Å, CoO₂ at 2.1 Å, which ranks 0.57 J/m² behind: electron barrier 0.79 eV, hole barrier 0.02 eV, dipole +1.09 eV and work of separation 0.56 J/m², with a bare work function of 5.70 eV for PdCoO₂ and Co–Te nearest across (its joined cell's furthest atom, of Te, moved 0.18 Å; less sure, for charge in r²SCAN's own bands)"], "bonding": "shortest distance across 2.53 Å (Pd–Te, the film's atom first); contacts within 1.17 times their covalent radii and 0.7 Å of both atoms' shortest: Pd–Te 8.8 per nm² at 2.53–2.95 Å", "structure": {"cell_A": [[8.108, 0.0, 0.0], [-4.054, 7.022, 0.0], [0.0, 0.0, 48.0]], "symbols": "Te Ga Ge Ge Ga Te Te Ga Ge Ge Ga Te Te Ga Ge Ge Ga Te Te Ga Ge Ge Ga Te Te Ga Ge Ge Ga Te Te Ga Ge Ge Ga Te Te Ga Ge Ge Ga Te Te Ga Ge Ge Ga Te O Co O Pd O Co O Pd O Co O Pd O Co O Pd O Co O Pd O Co O Pd O Co O Pd O Co O Pd O Co O Pd O Co O Pd O Co O Pd O Co O Pd O Co O Pd O Co O Pd O Co O Pd O Co O Pd O Co O Pd O Co O Pd", "substrate_atoms": 48, "positions_from_the_learned_potential_A": [[0.01, 0.0, 7.28], [2.03, 1.17, 8.54], [2.03, 1.17, 10.96], [0.0, 2.34, 11.77], [-0.0, 2.34, 14.2], [2.03, 3.51, 15.46], [0.0, 2.34, 19.02], [-2.03, 3.51, 20.28], [2.03, 3.51, 22.71], [2.02, 1.16, 23.52], [2.04, 1.11, 25.95], [0.05, 2.34, 27.25], [-2.02, 3.51, 7.28], [0.01, 4.68, 8.54], [0.0, 4.68, 10.96], [-2.03, 5.85, 11.77], [-2.03, 5.85, 14.2], [-0.0, 7.02, 15.46], [-2.03, 5.85, 19.02], [-4.05, 7.02, 20.28], [-0.0, 7.02, 22.71], [-0.0, 4.68, 23.51], [0.05, 4.65, 25.93], [-1.97, 5.82, 27.29], [4.06, 0.0, 7.28], [6.09, 1.17, 8.54], [6.08, 1.17, 10.96], [4.05, 2.34, 11.77], [4.05, 2.34, 14.2], [6.08, 3.51, 15.46], [4.05, 2.34, 19.02], [2.03, 3.51, 20.28], [6.08, 3.51, 22.71], [6.09, 1.17, 23.53], [6.19, 1.11, 25.96], [4.1, 2.31, 27.1], [2.03, 3.51, 7.28], [4.06, 4.68, 8.54], [4.05, 4.68, 10.96], [2.03, 5.85, 11.77], [2.03, 5.85, 14.2], [4.05, 7.02, 15.46], [2.03, 5.85, 19.02], [-0.0, 7.02, 20.28], [4.05, 7.02, 22.71], [4.06, 4.69, 23.52], [4.11, 4.7, 25.95], [2.05, 5.81, 27.25], [-0.12, 1.63, 40.72], [6.28, 1.05, 40.46], [-0.91, 5.2, 40.37], [1.19, 0.86, 39.48], [6.14, 1.13, 38.63], [-1.04, 5.27, 38.5], [2.6, 0.05, 38.32], [7.5, 0.34, 37.43], [-1.1, 5.3, 36.58], [2.53, 0.08, 36.42], [-3.3, 6.57, 36.23], [-1.09, 2.18, 35.38], [2.46, 0.12, 34.52], [-3.37, 6.61, 34.34], [0.27, 1.39, 34.17], [-0.24, 6.36, 33.31], [-3.43, 6.64, 32.44], [0.2, 1.43, 32.27], [6.53, 0.89, 32.11], [-2.03, 5.84, 31.23], [0.11, 1.49, 30.4], [6.4, 0.97, 30.26], [6.04, 2.73, 29.99], [1.52, 0.64, 29.14], [1.23, 3.97, 40.72], [-0.48, 3.39, 40.46], [4.5, 0.52, 40.37], [2.54, 3.2, 39.48], [-0.62, 3.47, 38.63], [4.37, 0.59, 38.5], [3.95, 2.39, 38.32], [0.75, 2.68, 37.43], [4.3, 0.62, 36.58], [3.88, 2.42, 36.42], [2.11, 1.89, 36.23], [0.26, 4.52, 35.38], [3.82, 2.46, 34.52], [2.04, 1.93, 34.34], [1.62, 3.73, 34.17], [5.17, 1.68, 33.32], [1.98, 1.97, 32.44], [1.54, 3.77, 32.27], [-0.23, 3.24, 32.1], [3.37, 1.16, 31.24], [1.46, 3.83, 30.39], [-0.35, 3.3, 30.24], [-0.7, 5.07, 30.0], [2.86, 3.02, 29.2], [2.58, 6.31, 40.72], [0.87, 5.73, 40.46], [5.85, 2.86, 40.37], [3.89, 5.54, 39.48], [0.73, 5.81, 38.63], [5.72, 2.93, 38.5], [5.3, 4.73, 38.32], [2.1, 5.02, 37.43], [5.65, 2.96, 36.58], [5.24, 4.76, 36.42], [3.46, 4.23, 36.23], [1.61, 6.86, 35.38], [5.17, 4.8, 34.52], [3.39, 4.27, 34.34], [2.97, 6.07, 34.17], [-1.59, 4.03, 33.31], [3.33, 4.3, 32.44], [2.9, 6.11, 32.27], [1.12, 5.58, 32.1], [4.72, 3.51, 31.24], [2.81, 6.16, 30.39], [1.01, 5.65, 30.24], [4.69, 0.4, 30.0], [4.25, 5.36, 29.14]], "relaxed_positions_A": [[0.01, 0.0, 7.28], [2.03, 1.17, 8.54], [2.03, 1.17, 10.96], [0.0, 2.34, 11.77], [0.0, 2.34, 14.2], [2.03, 3.51, 15.46], [0.0, 2.34, 19.02], [-2.03, 3.51, 20.28], [2.03, 3.51, 22.71], [2.02, 1.17, 23.49], [2.03, 1.14, 25.92], [0.07, 2.35, 27.26], [-2.02, 3.51, 7.28], [0.01, 4.68, 8.54], [0.0, 4.68, 10.96], [-2.03, 5.85, 11.77], [-2.03, 5.85, 14.2], [0.0, 7.02, 15.46], [-2.03, 5.85, 19.02], [-4.05, 7.02, 20.28], [0.0, 7.02, 22.71], [-0.01, 4.69, 23.51], [0.02, 4.67, 25.94], [-2.01, 5.84, 27.27], [4.06, 0.0, 7.28], [6.09, 1.17, 8.54], [6.08, 1.17, 10.96], [4.05, 2.34, 11.77], [4.05, 2.34, 14.2], [6.08, 3.51, 15.46], [4.05, 2.34, 19.02], [2.03, 3.51, 20.28], [6.08, 3.51, 22.71], [6.08, 1.17, 23.53], [6.19, 1.11, 25.98], [4.08, 2.32, 27.1], [2.03, 3.51, 7.28], [4.06, 4.68, 8.54], [4.05, 4.68, 10.96], [2.03, 5.85, 11.77], [2.03, 5.85, 14.2], [4.05, 7.02, 15.46], [2.03, 5.85, 19.02], [0.0, 7.02, 20.28], [4.05, 7.02, 22.71], [4.05, 4.69, 23.49], [4.08, 4.69, 25.93], [2.05, 5.79, 27.26], [-0.14, 1.64, 40.72], [6.25, 1.07, 40.45], [-0.93, 5.21, 40.37], [1.16, 0.88, 39.47], [6.11, 1.14, 38.63], [-1.06, 5.28, 38.5], [2.57, 0.06, 38.31], [7.48, 0.35, 37.43], [-1.12, 5.32, 36.58], [2.51, 0.1, 36.41], [-3.32, 6.58, 36.23], [-1.12, 2.19, 35.37], [2.45, 0.13, 34.51], [-3.38, 6.62, 34.34], [0.26, 1.4, 34.18], [-0.25, 6.37, 33.3], [-3.43, 6.65, 32.44], [0.2, 1.43, 32.28], [6.54, 0.89, 32.13], [-2.04, 5.84, 31.24], [0.11, 1.48, 30.41], [6.41, 0.97, 30.29], [6.06, 2.73, 30.04], [1.56, 0.64, 29.15], [1.21, 3.98, 40.72], [-0.5, 3.41, 40.45], [4.48, 0.53, 40.37], [2.52, 3.22, 39.47], [-0.64, 3.48, 38.63], [4.35, 0.6, 38.5], [3.92, 2.4, 38.31], [0.73, 2.69, 37.43], [4.28, 0.64, 36.58], [3.86, 2.44, 36.41], [2.08, 1.9, 36.23], [0.24, 4.53, 35.37], [3.8, 2.47, 34.51], [2.03, 1.94, 34.34], [1.61, 3.74, 34.17], [5.16, 1.69, 33.31], [1.97, 1.97, 32.44], [1.54, 3.78, 32.28], [-0.23, 3.24, 32.11], [3.37, 1.16, 31.25], [1.46, 3.82, 30.41], [-0.34, 3.3, 30.26], [-0.68, 5.06, 30.03], [2.87, 3.01, 29.21], [2.56, 6.32, 40.72], [0.85, 5.75, 40.45], [5.83, 2.87, 40.37], [3.87, 5.56, 39.47], [0.71, 5.82, 38.63], [5.7, 2.94, 38.5], [5.28, 4.74, 38.31], [2.08, 5.03, 37.43], [5.63, 2.98, 36.58], [5.21, 4.78, 36.41], [3.44, 4.24, 36.23], [1.59, 6.87, 35.37], [5.15, 4.81, 34.51], [3.38, 4.28, 34.34], [2.96, 6.08, 34.18], [-1.6, 4.03, 33.3], [3.32, 4.31, 32.44], [2.9, 6.11, 32.28], [1.12, 5.58, 32.11], [4.72, 3.5, 31.25], [2.82, 6.17, 30.41], [1.02, 5.65, 30.26], [4.71, 0.39, 30.04], [4.27, 5.33, 29.15]], "largest_force_eV_per_A": 0.016}, "run_times": ["structure search with the learned potential PET-MAD and D3 (120 atoms): 242 s on 16 vCPUs (AMD EPYC).", "r²SCAN+rVV10 potentials and edges of a bulk crystal in our DFT code (6 atoms): 5 s on 16 vCPUs (AMD EPYC).", "HSE06 band edges of a bulk crystal in our DFT code (6 atoms): 15 s on 16 vCPUs (AMD EPYC).", "r²SCAN+rVV10 relaxation of a slab in our DFT code, 5 runs (48 to 120 atoms): 61 to 341 s each on 16 vCPUs (Intel Xeon).", "r²SCAN+rVV10 single point of a slab in our DFT code, 2 runs (120 atoms): 274 to 363 s each on 60 vCPUs (AMD EPYC).", "r²SCAN+rVV10 single point of a slab in our DFT code, 3 runs (48 to 72 atoms): 166 to 449 s each on 16 vCPUs (Intel Xeon)."]}